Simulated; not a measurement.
{"series": "Ordered monolayers: R–SH → RS* + ½ H₂; bare Cu(100); 2.63 molecules per nm²", "what_changes": "the tail", "about": "These values are gathered from the members' own records, and the series may have further members that aren't given here. A pair of members is compared in the methods that have both. The methods disagree on it if two put it in opposite orders, each by more than any stated margin, and it's otherwise too close to tell if one is within that margin. Signs are counted likewise. A percentage is null where the mean size is within the margin. Agreement between methods doesn't show that they're right.", "quantities": [{"quantity": "the energy of the equation, per molecule, in eV", "methods_and_checks": ["Plane-wave PAW DFT in VASP 6.6.1, at 0 K with no vibrations. rev-vdW-DF2 relaxed the structures, and r²SCAN+rVV10, optB88-vdW and BEEF-vdW are single points on those. These calculations missed our marks against measured monolayers, as their changes of work function are off by 69 to 87%, mostly too negative, and their energies are unchecked. A second, harder search of 55 random layers found a packing over 0.1 eV lower for 3 of them, by up to 0.3 eV (16%). It moved their changes of work function, which depend strongly on the packing, by about 0.14 eV (12%) on average, and by up to 1.6 eV."], "members": [{"member": "R = 1H,1H,2H,2H-perfluorohexyl", "rev-vdW-DF2": -1.89, "r²SCAN+rVV10": -2.29, "optB88-vdW": -2.05, "BEEF-vdW": -1.53}, {"member": "R = pentafluorophenyl", "rev-vdW-DF2": -1.62, "r²SCAN+rVV10": -2.04, "optB88-vdW": -1.68, "BEEF-vdW": -1.24}, {"member": "R = 1H,1H,2H,2H-perfluorodecyl", "rev-vdW-DF2": -2.15, "r²SCAN+rVV10": -2.66, "optB88-vdW": -2.55, "BEEF-vdW": -1.86}], "agreement": {"margin": 0.1, "all methods": {"on_each_member's_sign": {"agree": 3, "disagree": 0}, "on_each_pair's_order": {"agree": 3, "disagree": 0}}, "r²SCAN+rVV10 against rev-vdW-DF2": {"on_each_member's_sign": {"agree": 3, "disagree": 0}, "on_each_pair's_order": {"agree": 3, "disagree": 0}, "mean_difference": -0.443, "mean_absolute_difference_as_percent_of_the_mean_size": 23.5, "mean_absolute_difference_in_changes_between_members_as_percent_of_their_mean_size": 20.8}, "optB88-vdW against rev-vdW-DF2": {"on_each_member's_sign": {"agree": 3, "disagree": 0}, "on_each_pair's_order": {"agree": 3, "disagree": 0}, "mean_difference": -0.207, "mean_absolute_difference_as_percent_of_the_mean_size": 11.0, "mean_absolute_difference_in_changes_between_members_as_percent_of_their_mean_size": 64.2}, "BEEF-vdW against rev-vdW-DF2": {"on_each_member's_sign": {"agree": 3, "disagree": 0}, "on_each_pair's_order": {"agree": 3, "disagree": 0}, "mean_difference": 0.343, "mean_absolute_difference_as_percent_of_the_mean_size": 18.2, "mean_absolute_difference_in_changes_between_members_as_percent_of_their_mean_size": 17.0}}}, {"quantity": "the change of work function, in eV", "methods_and_checks": ["Plane-wave PAW DFT in VASP 6.6.1, at 0 K with no vibrations. rev-vdW-DF2 relaxed the structures, and r²SCAN+rVV10, optB88-vdW and BEEF-vdW are single points on those. These calculations missed our marks against measured monolayers, as their changes of work function are off by 69 to 87%, mostly too negative, and their energies are unchecked. A second, harder search of 55 random layers found a packing over 0.1 eV lower for 3 of them, by up to 0.3 eV (16%). It moved their changes of work function, which depend strongly on the packing, by about 0.14 eV (12%) on average, and by up to 1.6 eV."], "members": [{"member": "R = 1H,1H,2H,2H-perfluorohexyl", "rev-vdW-DF2": -0.72, "r²SCAN+rVV10": -0.75, "optB88-vdW": -0.69, "BEEF-vdW": -0.58}, {"member": "R = pentafluorophenyl", "rev-vdW-DF2": 0.25, "r²SCAN+rVV10": 0.18, "optB88-vdW": 0.29, "BEEF-vdW": 0.44}, {"member": "R = 1H,1H,2H,2H-perfluorodecyl", "rev-vdW-DF2": -0.94, "r²SCAN+rVV10": -0.98, "optB88-vdW": -0.9, "BEEF-vdW": -0.81}], "agreement": {"margin": 0.3, "all methods": {"on_each_member's_sign": {"agree": 2, "disagree": 0, "too_close_to_tell": 1}, "on_each_pair's_order": {"agree": 2, "disagree": 0, "too_close_to_tell": 1}}, "r²SCAN+rVV10 against rev-vdW-DF2": {"on_each_member's_sign": {"agree": 2, "disagree": 0, "too_close_to_tell": 1}, "on_each_pair's_order": {"agree": 2, "disagree": 0, "too_close_to_tell": 1}, "mean_difference": -0.0467, "mean_absolute_difference_as_percent_of_the_mean_size": 7.3, "mean_absolute_difference_in_changes_between_members_as_percent_of_their_mean_size": 3.4}, "optB88-vdW against rev-vdW-DF2": {"on_each_member's_sign": {"agree": 2, "disagree": 0, "too_close_to_tell": 1}, "on_each_pair's_order": {"agree": 2, "disagree": 0, "too_close_to_tell": 1}, "mean_difference": 0.0367, "mean_absolute_difference_as_percent_of_the_mean_size": 5.8, "mean_absolute_difference_in_changes_between_members_as_percent_of_their_mean_size": 0.8}, "BEEF-vdW against rev-vdW-DF2": {"on_each_member's_sign": {"agree": 2, "disagree": 0, "too_close_to_tell": 1}, "on_each_pair's_order": {"agree": 2, "disagree": 0, "too_close_to_tell": 1}, "mean_difference": 0.153, "mean_absolute_difference_as_percent_of_the_mean_size": 24.1, "mean_absolute_difference_in_changes_between_members_as_percent_of_their_mean_size": 5.0}}}]}